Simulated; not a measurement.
{"formula": "RaEuZr2O6", "space_group": "P4/mmm", "property": "effective masses", "method": {"name": "r²SCAN without spin–orbit coupling or phonons, as the bare bands' conductivity masses, averaged over each edge's carriers at 300 K", "program": "The DFT code and BoltzTraP2 26.3.1"}, "notes": ["A carrier's mass is the harmonic mean over directions.", "The distance to the next band is the least at one k-point, among the states within 0.1 eV of the edge.", "A density-of-states mass is that of one band with both spins which would hold as many carriers.", "The moments are held in their order, which a real crystal may have lost at 300 K. Another order, even of nearly the same energy, can halve or double a heavy mass.", "Values are capped at 50 mₑ. A heavier mass is only rough, and the interpolation's noise can make it far too light.", "r²SCAN puts europium's filled 4f states too high, so the holes here may be theirs where a real crystal's aren't.", "The remaining notes are on the crystal's structure and ground state.", "Nearly all the compounds of Ra from which the hull is built are copies of like elements' compounds, so a missing competing phase is likelier than usual.", "r²SCAN can make the volume of a compound of divalent Eu 5% too small.", "r²SCAN puts europium's filled 4f states too high, so the real gap may be much wider than r²SCAN's.", "The ground state's two gaps alone don't show whether spin–orbit coupling has inverted the bands.", "With spin–orbit coupling a gap in r²SCAN is usually too narrow, unless the bands are inverted, so it needn't be nearer the real one than the gap without.", "r²SCAN can choose the wrong magnetic order, or give one to a crystal that really has none."], "caution": "Some of these results are doubtful; see the notes after them.", "structure": {"cell": {"a": 4.192, "c": 8.386}, "sites": [["Ra", "1a", 0, 0, 0], ["Eu", "1b", 0, 0, 0.5], ["Zr", "2h", 0.5, 0.5, 0.256], ["O", "1c", 0.5, 0.5, 0], ["O", "1d", 0.5, 0.5, 0.5], ["O", "4i", 0, 0.5, 0.2616]], "relaxed_in": "r²SCAN", "starting_structure": "a guess, made by putting other elements into another crystal's structure, with its cell estimated from like compounds, by learned potentials and a fit to DFT's volumes"}, "values": {"electron_mass_mₑ": 0.53, "electron_masses_by_direction_mₑ": {"in the ab plane": 0.44, "along c": 0.95}, "electron_density_of_states_mass_mₑ": 0.62, "effective_density_of_conduction_states_at_300_K_per_cm3": 1.2e+19, "conduction_bottom_at": "Γ", "distance_to_the_next_conduction_band_of_its_spin_eV": 0.0, "distance_to_the_conduction_bottom_of_the_other_spin_eV": 0.11, "hole_mass_mₑ": "over 50", "hole_masses_by_direction_mₑ": {"in the ab plane": "over 50", "along c": "over 50"}, "hole_density_of_states_mass_mₑ": 48, "effective_density_of_valence_states_at_300_K_per_cm3": 8.3e+21, "valence_top_at": "Γ", "distance_to_the_next_valence_band_of_its_spin_eV": 0.0, "distance_to_the_valence_top_of_the_other_spin_eV": "over 3"}, "ground_state": {"method": "r²SCAN", "program": "dft", "energy_above_hull_meV_per_atom": 40, "magnetic_order": "ferromagnetic", "kind_of_order_is_decided_in_this_method": false}, "notes_on_the_results": {"notes": ["Spin–orbit coupling, which is left out, takes much of r²SCAN's gap, so the real masses may be far from these, and even several times lighter.", "Holes, whose edge lies at Γ: 63 mₑ in the ab plane and 650 along c, with a harmonic mean of 89. Their density-of-states mass, that of one band with both spins which would hold as many carriers as all their valleys do, is 47.6 mₑ. Two bands of one spin meet at the edge, to within 5 meV. The other spin's edge lies about 3.35 eV lower.", "The gap of these bands, 0.41 eV, is well under HSE06's, 2.34, so their edges may be other states than the real ones, or have other shapes.", "The interpolation failed our checks on a uniform k-mesh of 384 points, so these masses are from one of 968, with any finer points near the band edges.", "The remaining notes are on the crystal's structure and ground state.", "The magnetic order is undecided, since the lowest states are too close to rank with confidence."], "on_the_method": {"known_error": "We have no test on magnets or on bands as narrow as its holes', whose masses depend strongly on the functional, and whose real carriers often hop as small polarons."}}, "run_times": {"this_property": ["r²SCAN single point with band energies, 12 runs (10 atoms, 392 k-points, spin-polarised): from 24 s (bands at 50 k-points) to 91 s (bands at 320 k-points) on 16 vCPUs (Intel Xeon), summing to 11 min.", "r²SCAN single point with band energies, 2 runs (10 atoms, 392 k-points, bands at 1 k-point, spin-polarised): 56 s to 2.0 min each on 4 vCPUs (Intel Xeon).", "BoltzTraP2, band interpolation and Boltzmann transport (10 atoms, 14 bands, 462 irreducible k-points): 24 s on 4 vCPUs (AMD EPYC).", "BoltzTraP2, band interpolation and Boltzmann transport (10 atoms, 14 bands, 1,158 irreducible k-points): 94 s on 32 vCPUs (AMD EPYC).", "Together these used 3.9 vCPU-hours."]}}